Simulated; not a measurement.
{"property": "segregation of a dopant, solute or vacancy to a planar fault", "host": "SiC", "host_structure": "6H", "fault": "single Shockley stacking fault (4,2) on (0 0 0 1)", "guest": "Sn on a site of Si, neutral", "series": ["Guests on sites of Si at the single Shockley stacking fault (4,2) on (0 0 0 1) in 6H-SiC"], "definition": "A segregation energy is that of the cell with the guest at a site, less that with it at the reference, 14.2 Å from the fault's middle. A negative one means that the fault binds the guest. The fault's numbers are Zhdanov's, counted towards the Si face. The record is for this charge alone, which needn't be the stable one. The perfect crystal has three unlike sites, of which two were tried far from the fault, and the reference is the lower, which is hexagonal. Far from the fault the cubic one lies 0.040 eV higher in r²SCAN, and that much of such a site's energy isn't the fault's doing.", "method": "r²SCAN, with plane waves and PAW, in a fixed periodic cell of 288 sites, in which the faults lie 30 Å apart and the guest 10.7 Å from its images. The learned potential PET-MAD, which knows no charge, relaxed 24 starts, with the guest or its neighbours pushed off each site. r²SCAN relaxed every atom, from each ideal site, shaken and without symmetry. The plane waves faded out smoothly about a cutoff of 390 eV, with Gaussian smearing of 0.01 eV, and energies are taken to zero width. The k-mesh was 2×2×1, shifted off Γ. The DFT code's search for lower electronic states ran on each final structure, and included magnetic ones. HSE06 and PBEsol repeated the main sites as single points on r²SCAN's structures, at 390 and 390 eV. The structures were scaled by 1.000 for PBEsol, which brings the pure host to that functional's own volume. There is no spin–orbit coupling, and no vibration or temperature. Neighbours are listed out to 2.30 Å, or to 1.22 times the nearest one's distance if that is more.", "known_errors": "No segregation energy has been checked against a measurement. Wider or longer cells moved ten guests' energies by 0.003 eV (3%) on average, and at most by 0.019. A search with about three times the starts, and harder shakes, changed one of 32 cases drawn at random by over 0.01 eV: an interstitial H, by 0.08. None of those guests had a lone pair.", "segregation_energy_on_the_site_nearest_the_fault's_middle_eV": {"r2SCAN": 0.046, "HSE06": 0.043, "PBEsol": 0.043}, "agreement": "The methods agree on the sign. They span 0.003, or 7% of their mean size.", "lowest_site_near_the_fault": {"height_ang": 1.57, "segregation_energy_eV": {"r2SCAN": 0.0, "HSE06": 0.0, "PBEsol": 0.0}}, "sites": [{"height_ang": -0.95, "segregation_energy_eV": {"r2SCAN": 0.046, "HSE06": 0.043, "PBEsol": 0.043}, "r2SCAN": {"without_the_guest": {"stacking": "cubic", "neighbours_ang": "4 C at 1.886", "bader_charge_e": 2.89}, "neighbours_ang": "3 C at 2.086, 1 C at 2.092", "move_off_the_site_ang": 0.0, "bader_charge_e": 1.61, "gap_on_a_mesh_that_misses_the_band_edges_eV": 2.57}}, {"height_ang": 1.57, "segregation_energy_eV": {"r2SCAN": 0.0, "HSE06": 0.0, "PBEsol": 0.0}, "r2SCAN": {"without_the_guest": {"stacking": "hexagonal", "neighbours_ang": "3 C at 1.886, 1 C at 1.894", "bader_charge_e": 2.89}, "neighbours_ang": "3 C at 2.088, 1 C at 2.095", "move_off_the_site_ang": 0.0, "bader_charge_e": 1.6, "gap_on_a_mesh_that_misses_the_band_edges_eV": 2.56}}, {"height_ang": -3.47, "segregation_energy_eV": {"r2SCAN": 0.042}, "r2SCAN": {"without_the_guest": {"stacking": "cubic", "neighbours_ang": "4 C at 1.886", "bader_charge_e": 2.89}, "neighbours_ang": "3 C at 2.087, 1 C at 2.093", "move_off_the_site_ang": 0.0, "bader_charge_e": 1.61, "gap_on_a_mesh_that_misses_the_band_edges_eV": 2.56}}, {"height_ang": 4.09, "segregation_energy_eV": {"r2SCAN": 0.043}, "r2SCAN": {"without_the_guest": {"stacking": "cubic", "neighbours_ang": "4 C at 1.885", "bader_charge_e": 2.9}, "neighbours_ang": "4 C at 2.088", "move_off_the_site_ang": 0.01, "bader_charge_e": 1.64, "gap_on_a_mesh_that_misses_the_band_edges_eV": 2.53}}, {"height_ang": -13.54, "segregation_energy_eV": {"r2SCAN": 0.04}, "r2SCAN": {"without_the_guest": {"stacking": "cubic", "neighbours_ang": "4 C at 1.885", "bader_charge_e": 2.9}, "neighbours_ang": "4 C at 2.088", "move_off_the_site_ang": 0.01, "bader_charge_e": 1.64, "gap_on_a_mesh_that_misses_the_band_edges_eV": 2.52}}, {"height_ang": 14.16, "role": "the reference", "stands_at_eV": 0.0, "r2SCAN": {"without_the_guest": {"stacking": "hexagonal", "neighbours_ang": "3 C at 1.886, 1 C at 1.894", "bader_charge_e": 2.88}, "neighbours_ang": "3 C at 2.088, 1 C at 2.095", "move_off_the_site_ang": 0.0, "bader_charge_e": 1.6, "gap_on_a_mesh_that_misses_the_band_edges_eV": 2.52}}], "relaxation_volume_at_the_reference_from_the_cell's_pressure_r2SCAN_ang3": 9.7, "clean_fault_r2SCAN": {"energy_mJ_per_m2": 2.3, "expansion_along_the_normal_ang": 0.0, "volume_for_each_site_ang3": 10.33}, "perfect_crystal_r2SCAN": {"space_group": "P6_3mc (186)", "unstrained_cell_to_which_the_indices_refer": {"a_ang": 3.079, "b_ang": 3.079, "c_ang": 15.107, "alpha": 90.0, "beta": 90.0, "gamma": 120.0}, "bulk_modulus_at_fixed_shape_and_sites_GPa": 227, "unstrained_gap_eV": 2.4}, "structures_r2SCAN": {"about": "The atoms are those nearest the guest, in Å from it, with z along the fault's normal.", "cell_ang": [[9.236, -5.332, 0.0], [0.0, 10.664, 0.0], [-1.539, -0.889, 30.214]], "at_a_height_of_-0.95_ang": ["Sn 0.000 0.000 0.000", "C -1.703 -0.983 -0.697", "C 1.703 -0.983 -0.697", "C 0.000 1.966 -0.697", "C 0.000 0.000 2.092", "Si 1.552 2.710 -0.007", "Si 3.123 -0.011 -0.007", "Si -1.571 -2.699 -0.007", "Si 1.571 -2.699 -0.007", "Si -3.123 -0.011 -0.007", "Si -1.552 2.710 -0.007", "Si -1.570 -0.907 -2.553", "Si 1.571 -0.907 -2.553", "Si 0.000 1.813 -2.553", "Si 1.555 0.898 2.569", "Si 0.000 -1.796 2.569", "Si -1.556 0.898 2.569"], "at_the_reference": ["Sn 0.000 0.000 0.000", "C -1.702 -0.982 -0.707", "C 1.702 -0.982 -0.707", "C 0.000 1.965 -0.707", "C 0.000 0.000 2.095", "Si 3.122 -0.015 -0.011", "Si -1.575 -2.696 -0.011", "Si 1.574 -2.696 -0.011", "Si 1.548 2.712 -0.011", "Si -3.123 -0.015 -0.011", "Si -1.548 2.712 -0.011", "Si -1.556 -0.898 2.567", "Si 1.556 -0.898 2.567", "Si 0.000 1.797 2.567", "Si -1.570 -0.906 -2.561", "Si 1.569 -0.906 -2.561", "Si 0.000 1.813 -2.561"]}, "run_times": ["r²SCAN relaxation of the perfect crystal, in the DFT code (12 atoms): 18 s on 8 vCPUs (AMD EPYC).", "r²SCAN relaxation of a fault, with single points of it and of the perfect crystal, in the DFT code (24 atoms): 81 s on 16 vCPUs (Intel Xeon 6975P-C).", "a search of a guest's sites and forms on the learned potential PET-MAD (288 atoms): 197 s on 16 vCPUs (AMD EPYC).", "r²SCAN runs of the wide cell without a guest, in the DFT code, 2 runs (288 atoms): 25 to 174 s each on 16 vCPUs (AMD EPYC 9755).", "r²SCAN relaxation and single point of a guest at one site, in the DFT code, 6 runs (288 atoms): 143 to 205 s each on 16 vCPUs (AMD EPYC, AMD EPYC 9R45, Intel Xeon).", "HSE06 single points on r²SCAN's structures, in the DFT code (288 atoms): 1,494 s on 32 vCPUs (AMD EPYC 9755).", "PBEsol search for the perfect crystal's volume, in the DFT code (12 atoms): 4 s on 8 vCPUs (AMD EPYC).", "PBEsol single points on r²SCAN's structures, in the DFT code, 3 runs (288 atoms): 97 to 108 s each on 16 vCPUs (Intel Xeon, Intel Xeon 6975P-C)."]}